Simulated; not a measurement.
{"material": "P6₃/mmc Tm(10-11) on Pmc2₁ AlInN₂(010) [wurtzite (10-10)]", "family": "metals on semiconductors and insulators", "design": {"substrate": "AlInN2", "film": "Tm", "fit": 1}, "method": "One abrupt interface between two stoichiometric slabs in vacuum, at 0 K, with the film strained to the substrate. Indices are on the axes of each space group's standard setting. Each crystal was relaxed beforehand in r²SCAN+rVV10 in VASP. The learned potential PET-MAD ranked its faces and endings, and with D3 chose the arrangement, and but for magnetic metals and some other magnets set the film's thinning and inner displacements and each slab's far face, which DFT holds as they are. r²SCAN+rVV10 in our DFT code (PAW, 480 eV, dipole correction) relaxed up to 6 Å on each side of the interface, and the same atoms of each slab alone, for up to three pairs of endings. The values are those of the pair with the highest work of separation less the cost of its two cuts, which is the potential's less what the bare slabs gain in DFT. Band edges are those of the unstrained bulk crystals in HSE06, plus any spin–orbit shift from r²SCAN in VASP, lined up by the atoms' potentials in each slab's middle, and followed to the interface along any field there.", "check_against_measurements": {"summary": "The barriers were compared with published measurements on 249 pairs, whatever face was measured and with a pair's two barriers related by its measured gap, and were 0.45 eV off for electrons and 0.53 for holes (root mean square), with the largest misses on wide gaps. Their differences between two substrates under one metal beat predicting none, though for electrons only narrowly without the gaps of over 5 eV, but those between two metals on one substrate didn't: they were 0.44 eV off against 0.38, though 70% of those measured at 0.2 eV or more had the right sign. The works were compared with those of 62 pairs, mostly from liquid drops on ceramics or glass and then raised by 28% (the median by which the solid metals' calculated surface energies exceed their liquids' measured surface tensions), and were 0.76 J/m² too high on average, most of all on nitrides, SiC and diamond, and their differences were worse than predicting none (1.04 against 0.54 J/m²). The dipole is unchecked. Where two metals' barriers were calculated to differ by 0.65 eV or more, the measured difference was typically a third of that, so a ranking of metals is the calculation's, and may not hold in real contacts. The 25 electron barriers that were calculated at 0.6 eV or less, with 1.5 eV or more for holes, were 0.5 eV too low on average. About a fifth of the library was added after this comparison: most of its magnets, ordered alloys and semimetals, every crystal of over 24 atoms, and those with Pr, Nd or a noble gas. Eleven electron barriers with those metals, seven of them Cr's, were then 0.77 eV off, or 0.43 without Cr on BN, which was 2.2 eV too low. Three more were stopped unfinished.", "properties": {"electron barrier": {"bar": "missed, with an error in a change of substrate of 0.63 eV, against a bar of 0.40 and 1.31 for predicting no change", "least_change_taken_as_resolved": "0.65 eV"}, "hole barrier": {"bar": "missed, with an error in a change of substrate of 0.80 eV, against a bar of 0.40 and 1.71 for predicting no change", "least_change_taken_as_resolved": "0.8 eV"}}, "failed": {"a barrier's change between two metals on one substrate": "an error of 0.44 eV, against a bar of 0.40 and 0.38 for predicting no change", "work of separation": "an error in a change of 1.04 J/m², against a bar of 0.45 and 0.54 for predicting no change"}}, "known_limit": "Against measurements of liquid metals on crystals with a gap, this method's works of separation did worse than predicting no change. They are those of ideal, clean faces, and can be many times the measured ones, above all on diamond, SiC and nitrides. Where our DFT code holds a lanthanide's 4f shell in the core, it uses pslibrary's PAW files with an added f projector. That projector was set by agreement with VASP, so a repeat in VASP isn't wholly independent.", "warnings": ["Under this face, AlInN₂'s ordered cell has planes with unlike shares of In and Al, where a random alloy's are alike. So its bare levels and the values belong to this ordering and ending, and needn't be the alloy's.", "The 4f electrons of Tm are held in the core, as for a trivalent atom, by pslibrary's PAW files with an added f projector that was set by agreement with VASP.", "AlInN₂ is a small ordered cell, which stands for a crystal whose mixed atoms are usually disordered. Its gap and band edges may differ from a random one's by a few tenths of an eV.", "Nothing tests how far the two crystals would react in time, or whether this interface could be grown. Other faces, endings or oxygen contents can give very different values."], "caution": "Some of these results are doubtful; see the notes after them.", "substrate": {"formula": "AlInN2", "space_group": "Pmc2_1", "lattice_lengths_A": [3.288, 5.762, 5.368], "face": "(010)", "cells_in_the_ending": 1, "outer_planes_before_relaxing": "InN, AlN at 1.0 Å, AlN at 2.7 Å", "on_the_relaxed_bare_face": "each element's outermost atom lies at a depth of 0.0 Å for N, 0.1 Å for In and 0.8 Å for Al", "hse06_gap_eV": 2.51, "r2scan_rvv10_gap_without_spin_orbit_coupling_eV": 1.75, "spin_orbit_coupling_included": true, "bare_ionisation_energy_eV": 6.04, "bare_electron_affinity_eV": 3.53}, "film": {"formula": "Tm", "space_group": "P6_3/mmc", "lattice_lengths_A": [3.548, 3.548, 5.491], "face": "(10-11)", "cells_in_the_ending": 1, "outer_planes_before_relaxing": "Tm, Tm at 0.4 Å, Tm at 2.7 Å", "note": "The lattice lengths are the unstrained crystal's, and the bare levels the strained film's.", "bare_work_function_eV": 3.27}, "fit": "3 cells of Tm(10-11) on 4 of AlInN₂(010), with [01-1-1] along [20-1], in 70.6 Å² and 158 atoms; the film is strained by +4.5% and +0.9% in the plane and −2.1% along its normal", "values": {"electron_barrier_eV": 0.11, "hole_barrier_eV": 2.4, "work_of_separation_J_per_m2": 3.21, "shortest_distance_across_A": 2.31, "interface_dipole_eV": -0.37}, "standard_errors": {"electron_barrier_eV": 0.2, "hole_barrier_eV": 0.2, "interface_dipole_eV": 0.2}, "definitions": {"electron_barrier_eV": "The substrate's conduction edge less the Fermi level.", "hole_barrier_eV": "The Fermi level less the substrate's valence edge.", "work_of_separation_J_per_m2": "The energy to part the interface into two relaxed slabs, with the film still strained.", "shortest_distance_across_A": "The shortest distance between an atom of the substrate and one of the film.", "interface_dipole_eV": "How far joining raises the film's levels against the substrate's, from where a common vacuum level puts them.", "standard_errors": "Rough allowances for tied endings, a field in a slab, charge in r²SCAN's bands or a semimetal's gap on the k-mesh. They aren't statistical, and leave out the method's own error."}, "search": ["the learned potential PET-MAD, with D3's dispersion, relaxed 32 placings, and has a work of separation of 3.08 J/m² for this one", "AlInN₂ ends, before relaxing and in one cell of its face, in InN, AlN at 1.0 Å, AlN at 2.7 Å", "Tm ends, before relaxing and in one cell of its face, in Tm, Tm at 0.4 Å, Tm at 2.7 Å", "AlInN₂'s indices are on its ordered cell's axes, and its (010) is the (10-10) face of its parent wurtzite", "the potential has no spin, and was given Y in place of Tm"], "other_endings": [], "bonding": "shortest distance across 2.31 Å (Tm–N, the film's atom first); contacts within 1.17 times their covalent radii and 0.7 Å of both atoms' shortest: Tm–N 11.3 per nm² at 2.31–2.79 Å, Tm–Al 5.7 per nm² at 2.81–2.99 Å, Tm–In 9.9 per nm² at 2.99–3.21 Å", "structure": {"cell_A": [[6.576, 5.368, 0.0], [-6.576, 5.368, 0.0], [0.0, 0.0, 48.0]], "symbols": "In N Al N N Al N In In N Al N N Al N In In N Al N N Al N In In N Al N N Al N In In N Al N N Al N In In N Al N N Al N In In N Al N N Al N In In N Al N N Al N In In N Al N N Al N In In N Al N N Al N In In N Al N N Al N In In N Al N N Al N In In N Al N N Al N In In N Al N N Al N In In N Al N N Al N In In N Al N N Al N In Tm Tm Tm Tm Tm Tm Tm Tm Tm Tm Tm Tm Tm Tm Tm Tm Tm Tm Tm Tm Tm Tm Tm Tm Tm Tm Tm Tm Tm Tm", "substrate_atoms": 128, "positions_from_the_learned_potential_A": [[3.29, 5.17, 6.95], [3.29, 3.13, 6.79], [-1.64, 8.03, 7.57], [-1.65, 6.15, 7.81], [-1.65, 8.84, 9.34], [4.93, 5.35, 9.55], [-3.29, 5.88, 10.37], [3.29, 2.69, 10.43], [3.29, 5.36, 12.46], [3.29, 3.18, 12.54], [-1.64, 8.04, 13.41], [-1.64, 6.16, 13.56], [-1.64, 8.85, 15.1], [4.93, 5.36, 15.26], [-3.29, 5.87, 16.12], [-3.29, 8.05, 16.2], [3.29, 5.36, 18.23], [3.29, 3.18, 18.31], [-1.64, 8.04, 19.17], [-1.64, 6.16, 19.32], [-1.64, 8.85, 20.87], [4.93, 5.36, 21.02], [-3.29, 5.87, 21.88], [-3.29, 8.05, 21.96], [3.29, 5.36, 23.97], [3.3, 3.18, 24.06], [-1.62, 8.05, 24.91], [-1.64, 6.18, 25.04], [-1.58, 8.83, 26.62], [4.96, 5.33, 26.77], [-3.3, 5.79, 27.83], [3.34, 2.83, 27.82], [-0.0, 5.17, 6.95], [-0.0, 3.13, 6.79], [1.64, 2.66, 7.57], [-4.93, 6.15, 7.81], [1.64, 3.48, 9.34], [1.64, 5.35, 9.55], [-0.0, 0.51, 10.37], [-0.0, 2.69, 10.43], [-0.0, 5.36, 12.46], [0.0, 3.18, 12.54], [1.64, 2.67, 13.41], [-4.93, 6.16, 13.56], [1.64, 3.48, 15.1], [1.64, 5.36, 15.26], [0.0, 0.5, 16.12], [-0.0, 2.68, 16.2], [-0.0, 5.36, 18.23], [0.0, 3.18, 18.31], [1.64, 2.67, 19.17], [-4.93, 6.16, 19.32], [1.64, 3.48, 20.87], [1.64, 5.36, 21.02], [0.0, 0.5, 21.88], [-0.0, 2.68, 21.96], [0.01, 5.35, 23.96], [0.0, 3.17, 24.07], [1.66, 2.66, 24.91], [-4.93, 6.16, 25.1], [1.69, 3.52, 26.57], [1.66, 5.39, 26.74], [0.01, 0.55, 27.86], [0.03, 2.94, 27.79], [-0.0, 10.54, 6.95], [-0.0, 8.5, 6.79], [1.64, 8.03, 7.57], [1.64, 6.15, 7.81], [1.64, 8.84, 9.34], [-4.93, 5.35, 9.55], [-0.0, 5.88, 10.37], [-0.0, 8.06, 10.43], [0.0, 10.73, 12.46], [-0.0, 8.55, 12.54], [1.64, 8.04, 13.41], [1.64, 6.16, 13.56], [1.64, 8.85, 15.1], [-4.93, 5.36, 15.26], [0.0, 5.87, 16.12], [-0.0, 8.05, 16.2], [0.0, 10.73, 18.23], [-0.0, 8.55, 18.31], [1.64, 8.04, 19.17], [1.64, 6.16, 19.32], [1.64, 8.85, 20.87], [-4.93, 5.36, 21.02], [0.0, 5.87, 21.88], [-0.0, 8.05, 21.96], [0.0, 10.74, 23.97], [0.0, 8.56, 24.05], [1.63, 8.05, 24.92], [1.65, 6.18, 25.07], [1.58, 8.85, 26.61], [-4.97, 5.35, 26.77], [-0.01, 5.69, 27.81], [0.02, 8.12, 27.97], [-3.29, 5.17, 6.95], [-3.29, 3.13, 6.79], [-1.64, 2.66, 7.57], [4.93, 6.15, 7.81], [-1.65, 3.48, 9.34], [-1.64, 5.35, 9.55], [3.29, 5.88, 10.37], [-3.29, 2.69, 10.43], [-3.29, 5.36, 12.46], [-3.29, 3.18, 12.54], [-1.64, 2.67, 13.41], [4.93, 6.16, 13.56], [-1.64, 3.48, 15.1], [-1.64, 5.36, 15.26], [3.29, 5.87, 16.12], [3.29, 8.05, 16.2], [-3.29, 5.36, 18.23], [-3.29, 3.18, 18.31], [-1.64, 2.67, 19.17], [4.93, 6.16, 19.32], [-1.64, 3.48, 20.87], [-1.64, 5.36, 21.02], [3.29, 5.87, 21.88], [3.29, 8.05, 21.96], [-3.3, 5.36, 23.96], [-3.29, 3.18, 24.07], [-1.65, 2.66, 24.92], [4.93, 6.15, 25.11], [-1.67, 3.51, 26.59], [-1.64, 5.39, 26.68], [3.31, 5.79, 27.86], [-3.35, 2.93, 27.85], [-5.19, 4.77, 41.21], [4.43, 4.78, 40.81], [-0.14, 1.2, 38.63], [2.9, 6.57, 38.15], [4.88, 4.78, 35.81], [1.32, 1.2, 35.36], [3.41, 6.43, 32.93], [-0.09, 10.23, 32.71], [-4.84, 6.31, 29.64], [4.88, 6.39, 29.52], [1.39, 2.98, 41.21], [-2.15, 2.99, 40.81], [-0.14, 4.78, 38.63], [-3.68, 4.78, 38.15], [-1.7, 2.99, 35.81], [1.32, 4.78, 35.36], [-3.17, 4.9, 32.93], [-0.22, 3.01, 32.36], [1.81, 4.92, 29.69], [-1.62, 5.05, 29.52], [1.39, 6.56, 41.21], [-2.15, 6.57, 40.81], [-0.14, 8.36, 38.63], [2.9, 2.99, 38.15], [-1.7, 6.57, 35.81], [1.32, 8.36, 35.36], [3.17, 2.99, 33.19], [-0.14, 6.5, 32.7], [1.8, 8.33, 30.69], [-1.77, 8.44, 30.55]], "relaxed_positions_A": [[3.29, 5.17, 6.95], [3.29, 3.13, 6.79], [-1.64, 8.03, 7.57], [-1.65, 6.15, 7.81], [-1.65, 8.84, 9.34], [4.93, 5.35, 9.55], [-3.29, 5.88, 10.37], [3.29, 2.69, 10.43], [3.29, 5.36, 12.46], [3.29, 3.18, 12.54], [-1.64, 8.04, 13.41], [-1.64, 6.16, 13.56], [-1.64, 8.85, 15.1], [4.93, 5.36, 15.26], [-3.29, 5.87, 16.12], [-3.29, 8.05, 16.2], [3.29, 5.36, 18.23], [3.29, 3.18, 18.31], [-1.64, 8.04, 19.17], [-1.64, 6.16, 19.32], [-1.64, 8.85, 20.87], [4.93, 5.36, 21.02], [-3.29, 5.87, 21.88], [-3.29, 8.05, 21.96], [3.29, 5.37, 23.99], [3.29, 3.19, 24.06], [-1.63, 8.06, 24.92], [-1.65, 6.19, 25.04], [-1.58, 8.84, 26.61], [4.96, 5.33, 26.8], [-3.3, 5.8, 27.85], [3.36, 2.84, 27.83], [-0.0, 5.17, 6.95], [-0.0, 3.13, 6.79], [1.64, 2.66, 7.57], [-4.93, 6.15, 7.81], [1.64, 3.48, 9.34], [1.64, 5.35, 9.55], [-0.0, 0.51, 10.37], [-0.0, 2.69, 10.43], [0.0, 5.36, 12.46], [0.0, 3.18, 12.54], [1.64, 2.67, 13.41], [-4.93, 6.16, 13.56], [1.64, 3.48, 15.1], [1.64, 5.36, 15.26], [0.0, 0.5, 16.12], [0.0, 2.68, 16.2], [0.0, 5.36, 18.23], [0.0, 3.18, 18.31], [1.64, 2.67, 19.17], [-4.93, 6.16, 19.32], [1.64, 3.48, 20.87], [1.64, 5.36, 21.02], [0.0, 0.5, 21.88], [0.0, 2.68, 21.96], [0.01, 5.35, 23.98], [-0.0, 3.18, 24.07], [1.65, 2.68, 24.94], [-4.93, 6.17, 25.11], [1.68, 3.52, 26.6], [1.63, 5.39, 26.77], [-0.0, 0.59, 27.86], [0.02, 2.91, 27.81], [-0.0, 10.54, 6.95], [-0.0, 8.5, 6.79], [1.64, 8.03, 7.57], [1.64, 6.15, 7.81], [1.64, 8.84, 9.34], [-4.93, 5.35, 9.55], [-0.0, 5.88, 10.37], [-0.0, 8.06, 10.43], [0.0, 10.73, 12.46], [0.0, 8.55, 12.54], [1.64, 8.04, 13.41], [1.64, 6.16, 13.56], [1.64, 8.85, 15.1], [-4.93, 5.36, 15.26], [0.0, 5.87, 16.12], [0.0, 8.05, 16.2], [0.0, 10.73, 18.23], [0.0, 8.55, 18.31], [1.64, 8.04, 19.17], [1.64, 6.16, 19.32], [1.64, 8.85, 20.87], [-4.93, 5.36, 21.02], [0.0, 5.87, 21.88], [0.0, 8.05, 21.96], [-0.0, 10.74, 23.99], [0.0, 8.57, 24.04], [1.62, 8.06, 24.94], [1.64, 6.19, 25.09], [1.57, 8.87, 26.6], [-4.98, 5.36, 26.8], [-0.03, 5.71, 27.8], [0.01, 8.11, 27.99], [-3.29, 5.17, 6.95], [-3.29, 3.13, 6.79], [-1.64, 2.66, 7.57], [4.93, 6.15, 7.81], [-1.65, 3.48, 9.34], [-1.64, 5.35, 9.55], [3.29, 5.88, 10.37], [-3.29, 2.69, 10.43], [-3.29, 5.36, 12.46], [-3.29, 3.18, 12.54], [-1.64, 2.67, 13.41], [4.93, 6.16, 13.56], [-1.64, 3.48, 15.1], [-1.64, 5.36, 15.26], [3.29, 5.87, 16.12], [3.29, 8.05, 16.2], [-3.29, 5.36, 18.23], [-3.29, 3.18, 18.31], [-1.64, 2.67, 19.17], [4.93, 6.16, 19.32], [-1.64, 3.48, 20.87], [-1.64, 5.36, 21.02], [3.29, 5.87, 21.88], [3.29, 8.05, 21.96], [-3.31, 5.36, 23.98], [-3.3, 3.18, 24.06], [-1.66, 2.67, 24.94], [4.93, 6.16, 25.12], [-1.67, 3.53, 26.6], [-1.65, 5.4, 26.7], [3.3, 5.77, 27.9], [-3.37, 2.92, 27.84], [-5.13, 4.73, 40.89], [4.48, 4.73, 40.49], [-0.09, 1.16, 38.31], [2.95, 6.53, 37.83], [4.93, 4.73, 35.5], [1.37, 1.16, 35.04], [3.46, 6.35, 32.74], [-0.04, 10.22, 32.57], [-4.81, 6.33, 29.61], [4.84, 6.42, 29.5], [1.44, 2.94, 40.89], [-2.1, 2.95, 40.49], [-0.09, 4.73, 38.31], [-3.62, 4.74, 37.83], [-1.64, 2.94, 35.5], [1.37, 4.74, 35.04], [-3.11, 4.89, 32.73], [-0.16, 2.98, 32.23], [1.84, 4.87, 29.69], [-1.64, 5.01, 29.47], [1.44, 6.52, 40.89], [-2.1, 6.52, 40.49], [-0.09, 8.31, 38.31], [2.95, 2.95, 37.83], [-1.64, 6.52, 35.5], [1.37, 8.32, 35.04], [3.16, 2.93, 33.03], [-0.11, 6.46, 32.55], [1.8, 8.31, 30.65], [-1.73, 8.46, 30.56]], "largest_force_eV_per_A": 0.05}, "notes_on_the_results": {"warnings": ["The Fermi level has reached r²SCAN's own conduction band, whose carriers hold it back, so the barriers are less sure. The edges are read just behind the relaxed atoms."]}, "run_times": ["structure search with the learned potential PET-MAD and D3 (158 atoms): 232 s on 16 vCPUs (Intel Xeon).", "r²SCAN+rVV10 potentials and edges of a bulk crystal in our DFT code (8 atoms): 5 s on 16 vCPUs (AMD EPYC).", "HSE06 band edges of a bulk crystal in our DFT code (8 atoms): 9 s on 16 vCPUs (AMD EPYC).", "r²SCAN+rVV10 relaxation of a slab in our DFT code, 3 runs (30 to 158 atoms): 60 to 446 s each on 16 vCPUs (AMD EPYC, Intel Xeon).", "r²SCAN+rVV10 single point of a slab in our DFT code, 3 runs (30 to 158 atoms): 63 to 357 s each on 16 vCPUs (Intel Xeon)."]}